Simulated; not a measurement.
{"title": "Diffusion of F through HfB₂, as an interstitial", "series": ["F in conducting borides, oxides and phosphides, between the sites", "Light impurities in HfB₂, between the sites"], "method": "Plane-wave PAW DFT in VASP 6.6.1, in a neutral periodic cell of the ideal crystal, of fixed size, with no spin–orbit coupling. The supercells have no spin, though PBEsol tested the guest's main structures for a moment. The learned potentials PET-OMat-S 1.0 and PET-MAD-S 1.6 proposed structures and shaped the optimiser's steps, and give none of the values. r²SCAN relaxed them with quicker settings: a coarse 2×2×2 k-mesh, a smearing of 0.2 eV, a cutoff of 400 eV, and softer PAW datasets, some with fewer semicore shells. Those also gave the guest's force constants, by central differences with the host held still. Its final energies are single points at 500 eV, with the recommended or harder datasets, on a 5×5×4 mesh in the coarse mesh's density (Harris's energy), extrapolated from a smearing of 0.1 eV to none. For those each structure was given any symmetry that it had within 0.1 Å, and stretched to those datasets' lattice, which was relaxed at 800 eV. r²SCAN+rVV10, PBEsol and RPBE gave single points at those structures on the coarse mesh, stretched to each one's own lattice (for r²SCAN+rVV10 only to first order, by the pressure), and take r²SCAN's correction for the mesh and its force constants. Each relaxed its own gases and elements.", "search": "Between them the potentials found 14 forms and tried 76 paths. r²SCAN's runs on those that could matter numbered 13 for single points, 3 for relaxations and 4 for searches for saddles. Each new saddle that converged was followed down to its ends. Twenty random cases were searched again, harder and from another seed but with the same potentials. They gave no path that was over 0.02 eV (1%) lower. The guest may push out a host atom that stays near, but the crystal has no other defect. In a real film, grain boundaries are often much faster than the lattice.", "definitions": "A migration barrier is the highest saddle of the lowest path found on which the guest can travel without end in those directions, over its lowest form. Directions are on the conventional cell's three axes. The diffusivity is a lone interstitial's, from harmonic transition-state theory for each hop found, summed over the crystal's network of them. It counts only the guest's own vibrations, and leaves out the host's, tunnelling, recrossing, expansion, melting and changes of phase. The theory fails where a barrier is under a few kT, and an error of 0.1 eV is 0.75 decades at 400 °C. The activation energy and D₀ are those of the tangent to ln D against 1/kT. The permeability is the interstitials' steady flux times a film's thickness, with 1 bar of each named gas on one side and no guest on the other. It assumes a dilute solution, surfaces in equilibrium with the gases, and that no compound of the guest forms, so under a reactive gas it's only a coefficient, to be scaled down to the guest's real activity. A relaxation volume is the defect's swelling of the crystal at a fixed shape: the rise in the cell's pressure times its volume, over the bulk modulus for an even scaling of the perfect crystal. A free crystal's can differ much where the crystal is anisotropic or its atoms shift under pressure, and a small one even in sign. The strain energy is roughly what the even swelling would release, and hasn't been taken off.", "known_errors": "We found no sound measurement for this sort of guest and host, so these values are unchecked. In tests, a still finer mesh moved barriers by up to 0.04 eV (3%) in eight cases, harder datasets at 600 eV by up to 0.01 eV (1%) in six, and a self-consistent density by as much in five. The fine mesh's own correction can be 0.2 eV (about 10%), so the path that the coarse one chose may not be quite the lowest. The cell's size wasn't tested. Relaxation volumes come from the coarse mesh, and were up to 12% off for five interstitials, and probably about 20% for copper's vacancy, though one doubtful test gave 50%. A hop that seemed to lie well under the highest had only one single point, which can miss its top.", "host": {"name": "HfB₂", "structure": "AlB₂ type", "space_group": "P6/mmm (191)", "r²SCAN lattice constants, Å": [3.136, 3.136, 3.481], "r²SCAN bulk modulus, under a uniform stretch with no relaxation, GPa": 262, "supercell": "192 sites, about 13 Å or more from their images", "formation energy, eV per atom": {"r²SCAN": -1.09, "r²SCAN+rVV10": -1.11, "PBEsol": -1.08, "RPBE": -0.98}, "r²SCAN mean Bader charges, e": {"Hf": 1.64, "B": -0.82}}, "traps": "In r²SCAN, the B vacancy binds this guest by 3.24 eV. In r²SCAN, the Hf vacancy binds this guest by 3.02 eV. With vacancies in equilibrium, r²SCAN has at most about 10^-3 of the guests as interstitials at 400 °C. So a measured diffusivity would be that much lower, unless the guest moves faster with vacancies, which wasn't calculated. Such traps lower the effective diffusivity, but not the steady permeation by interstitials.", "values": {"migration barrier within the (0 0 1) plane, eV": {"static": {"r²SCAN": 1.43, "r²SCAN+rVV10": 1.45, "PBEsol": 1.38, "RPBE": 1.3}, "with zero-point energies": {"r²SCAN": 1.4, "r²SCAN+rVV10": 1.42, "PBEsol": 1.34, "RPBE": 1.26}}, "migration barrier in all three dimensions, eV": {"static": {"r²SCAN": 2.12, "r²SCAN+rVV10": 2.16, "PBEsol": 1.96, "RPBE": 1.87}, "with zero-point energies": {"r²SCAN": 2.09, "r²SCAN+rVV10": 2.13, "PBEsol": 1.93, "RPBE": 1.83}}, "agreement": "r²SCAN, r²SCAN+rVV10, PBEsol and RPBE put the lowest static barrier from 1.30 to 1.45 eV, a spread of 10% of r²SCAN's value.", "diffusivity in the fastest direction": {"direction, in r²SCAN at 400 °C": "within the (0 0 1) plane", "log₁₀ D, with D in m²/s": {"100 °C": {"r²SCAN": -25.6, "r²SCAN+rVV10": -25.9, "PBEsol": -24.6, "RPBE": -23.4}, "400 °C": {"r²SCAN": -16.9, "r²SCAN+rVV10": -17.0, "PBEsol": -16.3, "RPBE": -15.6}, "800 °C": {"r²SCAN": -12.8, "r²SCAN+rVV10": -12.9, "PBEsol": -12.4, "RPBE": -12.0}}, "activation energy at 400 °C, eV": {"r²SCAN": 1.45, "r²SCAN+rVV10": 1.48, "PBEsol": 1.38, "RPBE": 1.3}, "log₁₀ D₀ at 400 °C, with D₀ in m²/s": {"r²SCAN": -6.0, "r²SCAN+rVV10": -6.0, "PBEsol": -6.0, "RPBE": -5.9}}, "diffusivity in the slowest direction": {"direction, in r²SCAN at 400 °C": "along [0 0 1]", "log₁₀ D, with D in m²/s": {"100 °C": {"r²SCAN": -33.9, "r²SCAN+rVV10": -34.4, "PBEsol": -31.7, "RPBE": -30.4}, "400 °C": {"r²SCAN": -21.2, "r²SCAN+rVV10": -21.4, "PBEsol": -19.9, "RPBE": -19.2}, "800 °C": {"r²SCAN": -15.2, "r²SCAN+rVV10": -15.4, "PBEsol": -14.5, "RPBE": -14.0}}, "activation energy at 400 °C, eV": {"r²SCAN": 2.12, "r²SCAN+rVV10": 2.16, "PBEsol": 1.95, "RPBE": 1.86}, "log₁₀ D₀ at 400 °C, with D₀ in m²/s": {"r²SCAN": -5.3, "r²SCAN+rVV10": -5.3, "PBEsol": -5.3, "RPBE": -5.3}}, "log₁₀ of the permeability in the fastest direction, in atoms m⁻¹ s⁻¹": {"under F₂": {"100 °C": {"r²SCAN": -43.7, "r²SCAN+rVV10": -42.9, "PBEsol": -45.6, "RPBE": -48.7}, "400 °C": {"r²SCAN": -16.2, "r²SCAN+rVV10": -15.8, "PBEsol": -17.2, "RPBE": -18.9}, "800 °C": {"r²SCAN": -3.4, "r²SCAN+rVV10": -3.1, "PBEsol": -4.0, "RPBE": -5.1}}, "under HF and H₂": {"100 °C": {"r²SCAN": -81.1, "r²SCAN+rVV10": -80.3, "PBEsol": -82.7, "RPBE": -84.4}, "400 °C": {"r²SCAN": -37.1, "r²SCAN+rVV10": -36.6, "PBEsol": -38.0, "RPBE": -38.9}, "800 °C": {"r²SCAN": -16.6, "r²SCAN+rVV10": -16.3, "PBEsol": -17.1, "RPBE": -17.7}}}}, "the lowest form, in r²SCAN": {"form": "The guest lies 1.74 Å from the nearest site, which is one of B.", "guest's nearest atoms' distances, Å": {"Hf": [1.98, 1.98, 1.98], "B": [2.02, 2.02, 2.56, 2.56, 2.56, 2.56, 2.56, 2.56]}, "guest's Bader charge, e": -0.84, "guest's Bader volume, Å³": 6.8, "quanta of the guest's vibrations, meV": [39, 78, 78], "relaxation volume, Å³": 12.4, "strain energy of the fixed cell, eV": 0.07, "atoms around the guest (x y z from it, Å)": "Hf 0.00 -1.98 0.00; Hf 1.72 0.99 0.00; Hf -1.72 0.99 0.00; B 0.00 0.00 -2.02; B 0.00 0.00 2.02; B 0.00 1.82 -1.80; B -1.58 -0.91 -1.80; B 1.58 -0.91 -1.80; B 0.00 1.82 1.80; B -1.58 -0.91 1.80; B 1.58 -0.91 1.80"}, "the highest saddle for travel within the (0 0 1) plane, in r²SCAN": {"on a hop in which": "the guest moves 1.81 Å", "form": "The guest lies 1.57 Å from the nearest site, which is one of Hf.", "guest's nearest atoms' distances, Å": {"Hf": [1.9, 1.9], "B": [2.19, 2.19, 2.19, 2.19]}, "guest's Bader charge, e": -0.83, "guest's Bader volume, Å³": 7.3, "quanta of the guest's vibrations across the path, meV": [42, 103], "relaxation volume, Å³": 14.6, "strain energy of the fixed cell, eV": 0.09, "atoms around the guest (x y z from it, Å)": "Hf 1.90 0.00 0.00; Hf -1.90 0.00 0.00; B 0.00 -0.94 -1.97; B 0.00 0.94 -1.97; B 0.00 -0.94 1.97; B 0.00 0.94 1.97; Hf 0.00 -2.71 0.00; Hf 0.00 2.71 0.00; B 1.56 1.80 -1.75; B -1.56 -1.80 -1.75; B -1.56 1.80 -1.75; B 1.56 -1.80 -1.75; B 1.56 1.80 1.75; B -1.56 -1.80 1.75; B -1.56 1.80 1.75; B 1.56 -1.80 1.75"}, "the highest saddle for travel in all three dimensions, in r²SCAN": {"on a hop in which": "the guest moves 3.48 Å", "form": "The guest lies 1.02 Å from the nearest site, which is one of B.", "guest's nearest atoms' distances, Å": {"B": [1.48, 1.48]}, "guest's Bader charge, e": -1.04, "guest's Bader volume, Å³": 7.4, "quanta of the guest's vibrations across the path, meV": [47, 85], "relaxation volume, Å³": 13.9, "strain energy of the fixed cell, eV": 0.08, "atoms around the guest (x y z from it, Å)": "B 1.45 0.28 0.00; B -0.97 -1.12 0.00; Hf -0.58 1.00 -1.86; Hf -0.58 1.00 1.86; B -2.28 -0.02 0.00; B 1.16 1.96 0.00; Hf 1.04 -1.79 -1.80; Hf 1.04 -1.79 1.80; B 2.64 -0.87 0.00; B -0.57 -2.72 0.00; B -0.52 2.73 0.00; B -2.11 1.82 0.00; Hf -2.17 -1.78 -1.80; Hf 2.63 0.99 -1.80; Hf -2.17 -1.78 1.80; Hf 2.63 0.99 1.80"}, "path": {"about": "These hops can be repeated without end, with any steps between forms that differ by under 0.35 Å, which are taken to have no barrier and aren't listed. Energies here are r²SCAN's with the quicker settings, which can be 0.1 eV or more off, over form A, which is the lowest. A form with no energy wasn't fully relaxed in DFT, and its shape may be a learned potential's.", "forms": {"A": {"energy, eV": 0.0, "form": "The guest lies 1.74 Å from the nearest site, which is one of B.", "guest's nearest atoms' distances, Å": {"Hf": [1.98, 1.98, 1.98], "B": [2.02, 2.02, 2.56, 2.56, 2.56, 2.56, 2.56, 2.56]}}}, "hops": [{"from": "A", "to": "A", "in which": "the guest moves 1.81 Å", "top, eV": 1.39}]}, "run_times": ["a perfect crystal, relaxed in r²SCAN in VASP, 4 runs (2 to 12 atoms): 81 to 417 s each on 32 vCPUs (AMD EPYC, Intel Xeon).", "a perfect crystal, relaxed in PBEsol in VASP, 3 runs (2 to 12 atoms): 150 to 209 s each on 32 vCPUs (AMD EPYC, Intel Xeon).", "a perfect crystal, relaxed in RPBE in VASP, 3 runs (2 to 12 atoms): 75 to 324 s each on 32 vCPUs (AMD EPYC, Intel Xeon).", "a perfect crystal, relaxed in r²SCAN+rVV10 in VASP, 3 runs (2 to 12 atoms): 158 to 400 s each on 32 vCPUs (AMD EPYC, Intel Xeon).", "a reference gas, relaxed in r²SCAN in VASP, with its vibrations, 3 runs (2 atoms): 197 to 355 s each on 16 vCPUs (AMD EPYC, Intel Xeon).", "a reference gas, relaxed in PBEsol in VASP, with its vibrations, 3 runs (2 atoms): 142 to 195 s each on 16 vCPUs (AMD EPYC, Intel Xeon).", "a reference gas, relaxed in RPBE in VASP, with its vibrations, 3 runs (2 atoms): 90 to 153 s each on 16 vCPUs (AMD EPYC).", "a reference gas, relaxed in r²SCAN+rVV10 in VASP, with its vibrations, 3 runs (2 atoms): 550 to 829 s each on 16 vCPUs (AMD EPYC).", "single points in r²SCAN and r²SCAN+rVV10 in VASP, with Bader charges by critic2, and r²SCAN's levels on the fine mesh, 5 runs (192 to 193 atoms): 2,950 to 7,260 s each on 32 vCPUs (AMD EPYC, Intel Xeon).", "a PBEsol single point in VASP, on the coarse mesh, 5 runs (192 to 193 atoms): 1,271 to 2,238 s each on 16 vCPUs (AMD EPYC, Intel Xeon).", "a RPBE single point in VASP, on the coarse mesh, 5 runs (192 to 193 atoms): 1,548 to 2,111 s each on 16 vCPUs (AMD EPYC, Intel Xeon).", "a search for forms and paths with the learned potential PET-OMat-S 1.0, which only proposes structures (193 atoms): 1,012 s on 8 vCPUs (AMD EPYC).", "a search for forms and paths with the learned potential PET-MAD-S 1.6, which only proposes structures (193 atoms): 1,633 s on 8 vCPUs (AMD EPYC).", "the choice of the next runs, with any further paths from the learned potential PET-OMat-S 1.0, 6 runs: 2 to 69 s each on 4 vCPUs (AMD EPYC).", "a r²SCAN single point in VASP, to screen a proposed structure, 13 runs (193 atoms): 1,016 to 4,437 s each on 16 vCPUs (AMD EPYC, Intel Xeon).", "a r²SCAN relaxation in VASP, with the guest's force constants, 3 runs (193 atoms): 4,060 to 12,982 s each on 32 vCPUs (AMD EPYC, Intel Xeon).", "a r²SCAN search for a saddle in VASP, with the guest's force constants and a descent to its ends, 4 runs (193 atoms): 3,302 to 15,735 s each on 32 vCPUs (AMD EPYC, Intel Xeon).", "PBEsol single points in VASP, with and without spin, 2 runs (193 atoms): 2,356 to 2,503 s each on 16 vCPUs (AMD EPYC)."]}